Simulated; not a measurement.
{"reaction": "In(CH3)3 + Si2Cl6 → In(SiCl3)(CH3)2 + SiCl3CH3", "what": "Silylation in the gas: CH3 on In changes places with SiCl3 on the Si of Si2Cl6.", "about": "One reaction of two uncharged molecules in the gas. The first is a precursor for atomic layer or chemical vapour deposition, a fragment of one or the product of its earlier exchanges, and the other a co-reactant, etchant, by-product or radical that it may meet. Such reactions run where doses overlap, and are only analogues of those on a surface. The reaction was listed by rule, so the same pair may react faster in another way, and its molecules may never have been made. Each is taken as a monomer, though some, such as BH3 and many of Al's, dimerise. Formulas show which atoms are joined, and no multiple bonds.", "method": {"program": "PySCF 2.15.1, in Gaussian basis sets with density fitting. Elements beyond Kr have scalar-relativistic core potentials, and lighter ones no relativity.", "search": "The learned potential OrbMol-v2 searched each molecule's shapes, conformers and spins. It sought the path from random guesses with the bonds half made, and by drawing the free molecules together, and followed each saddle down on both sides. Isomers of one complex are taken to interconvert freely.", "structures": "The lowest few forms of each molecule and the lowest path's saddles were relaxed in ωB97X-D3(BJ), in def2-TZVP with def2-SVP on C and H. So were that path's intermediates, and the reactants' complex and the deepest one where the potential binds them by over 34 kJ/mol, in one whole spin. That functional also gave the harmonic vibrations (by finite differences), the dipoles, the Mayer bond orders and the Hirshfeld charges, whose free atoms are spherical, spin-restricted Hartree–Fock ones.", "energies": "Single points on those structures in def2-TZVPD, with no counterpoise correction. ωB97M-V is the main method, and each molecule has the spin that is lowest in it. Open shells are unrestricted, and so is a singlet saddle, pair's complex or molecule with a partly filled d shell, where ωB97X-D3(BJ) finds that lower. Those states were tested for stability only in that functional, from which the others start. The d⁰ molecules of Cr, Ru and Os were tested too, unless a doubt says otherwise, but are taken as open shells only where all four functionals prefer that by 8 kJ/mol or more, since exact exchange favours it. Other singlet molecules are restricted and untested. r²SCAN has no exact exchange, and usually puts barriers too low. Spin–orbit coupling is left out, but for the levels of free O, OH and halogen atoms, which are from separate first-order PBE0 runs in our DFT code.", "CCSD(T)": "On restricted Hartree–Fock orbitals with a frozen core, in def2-TZVPP, plus MP2's change on going to def2-QZVPP. It isn't extrapolated to a complete basis. Transition metals' outer s and p shells, and the d shells of Ga to Br and In to I, are correlated in these valence bases with no counterpoise correction, which overbinds their saddles and complexes (by up to 26 kJ/mol, or 39%, in a few tests in MP2).", "thermal_terms": "Ideal gases at 1 bar, of rigid rotors with unscaled harmonic vibrations, each in one conformer. The entropy of modes under about 100 cm⁻¹ is damped by Grimme's formula. All the methods share these terms.", "rates": "Transition-state theory from the free reactants over each saddle, with Eckart's tunnelling. That is in series with their meeting, as hard spheres 5 Å across, and with the products' parting, by detailed balance with such a meeting (or for a single product, with its falling apart at kT/h). They're forward rates, in the limit of high pressure, with any complex in a steady state. An error of 10 kJ/mol changes one eightfold at 300 °C. The shared entropies' error can be tenfold too, and isn't in the spread."}, "known_errors": ["Against measurements on small molecules, ωB97M-V missed three of our five marks. Its reaction enthalpies are off by 7 kJ/mol on average (8%) in 27 cases with no transition metal, which passed, and by 20 (24%) in 14 with one, which missed. Its 16 rates of abstraction are off threefold on average, which passed. Its 12 other rates are off twentyfold, and their changes between like cases by 106%, which missed. The worst are its only two of transition metals: Ti(NMe2)4 with NH3 is ten million times too slow, for no known reason, and Fe(CO)4 with H2, which changes spin, 20,000 times too fast. Its 20 activation energies are off by 7 kJ/mol (42%), which missed. In that order CCSD(T), which lacks that Ti case, is off by 6%, 16%, elevenfold, eightfold and 21%. Four more cases have no calculated rate. Nearly all the rates are of silanes and germanes, and none is of Mo, W, Ru, Rh or Ir, nor of an exchange between centres, a silylation, an addition to an oxo or a transfer of O.", "In 47 random cases with a rate, most of them small, a separate search from other random starts gave one over ten times higher in 1 (2%), by 300,000 times, and over ten times lower in 2.", "DFT refines only the potential's lowest saddle for a stage, unless that fails. "], "molecules": {"In(CH3)3": {"spin": "singlet", "reacting_bonds": ["In–C 2.15 Å, order 1.03"], "charges_e": ["In +0.60"], "dipole_D": 0.01, "symmetry_number": 6}, "Si2Cl6": {"spin": "singlet", "reacting_bonds": ["Si–Si 2.31 Å, order 0.90"], "charges_e": ["Si +0.24"], "dipole_D": 0.0, "symmetry_number": 6}, "In(SiCl3)(CH3)2": {"spin": "singlet", "reacting_bonds": ["In–Si 2.55 Å, order 0.86"], "charges_e": ["In +0.52"], "dipole_D": 3.36, "symmetry_number": 2}, "SiCl3CH3": {"spin": "singlet", "reacting_bonds": ["Si–C 1.84 Å, order 1.18"], "charges_e": ["Si +0.36"], "dipole_D": 2.03, "symmetry_number": 3}}, "reaction_enthalpy_at_298_K_kJ_mol": {"ωB97M-V": -83.4, "PW6B95-D3(BJ)": -80.6, "PBE0-D3(BJ)": -79.1, "r²SCAN-D4": -79.3, "CCSD(T)": -77.0, "range": "6.4 kJ/mol, 8% of their mean size", "signs": "agree"}, "of_which_zero_point_kJ_mol": 4.6, "reaction_entropy_at_298_K_J_mol_K": 1.1, "ωB97M-V_reaction_free_energy_at_1_bar_kJ_mol": {"100 °C": -84.2, "200 °C": -84.8, "300 °C": -85.5, "400 °C": -86.2}, "paths": [{"whole_spin": "singlet", "tries": 128, "path": "The lowest found. A lower one may exist.", "stages": [{"imaginary_mode_cm-1": "168i", "enthalpy_over_the_free_reactants_at_298_K_kJ_mol": {"ωB97M-V": 83.4, "PW6B95-D3(BJ)": 74.8, "PBE0-D3(BJ)": 80.0, "r²SCAN-D4": 83.1, "range": "8.6 kJ/mol, 11% of their mean size", "signs": "agree"}, "of_which_zero_point_kJ_mol": 8.6, "entropy_at_298_K_J_mol_K": -211.6, "parting": ["In–C 2.27 Å, order 0.65", "Si–Si 2.34 Å, order 0.90"], "forming": ["In–Si 3.52 Å, order 0.00", "Si–C 2.41 Å, order 0.42"], "other_bonds_between_the_two": ["In–Cl 2.77 Å, order 0.26"], "charge_on_the_first_reactants_atoms_e": 0.08, "structure_Å": "In 0.00 0.00 0.00; C 0.52 -0.84 -1.89; H -0.02 -0.27 -2.67; H 0.25 -1.90 -1.96; H 1.60 -0.73 -2.06; C -0.16 -0.98 2.04; H -1.25 -1.13 1.93; H 0.12 -1.81 2.71; H 0.03 -0.08 2.64; C -1.11 1.77 0.44; H -1.10 2.48 -0.40; H -0.68 2.27 1.33; H -2.15 1.52 0.67; Cl -0.26 -3.46 0.45; Si 1.47 -2.53 1.18; Cl 2.69 -3.05 -0.43; Cl 1.91 -3.75 2.79; Si 2.90 -0.81 1.83; Cl 4.87 -1.22 1.61; Cl 2.63 -0.19 3.76; Cl 2.54 0.90 0.66"}, {"saddle_between": "an intermediate that of the reacting bonds has only the old Si–Si and the new Si–C and the products' complex, by descents in DFT", "imaginary_mode_cm-1": "63i", "enthalpy_over_the_free_reactants_at_298_K_kJ_mol": {"ωB97M-V": 38.3, "PW6B95-D3(BJ)": 27.0, "PBE0-D3(BJ)": 34.6, "r²SCAN-D4": 38.8, "range": "11.8 kJ/mol, 34% of their mean size", "signs": "agree"}, "of_which_zero_point_kJ_mol": 10.0, "entropy_at_298_K_J_mol_K": -206.8, "parting": ["In–C 2.99 Å, order 0.13", "Si–Si 2.54 Å, order 0.67"], "forming": ["In–Si 3.24 Å, order 0.10", "Si–C 1.88 Å, order 1.09"], "other_bonds_between_the_two": ["In–Cl 2.56 Å, order 0.45"], "charge_on_the_first_reactants_atoms_e": 0.34, "structure_Å": "In 0.00 0.00 0.00; C -1.49 -1.16 -0.93; H -1.52 -0.94 -2.00; H -1.26 -2.22 -0.79; H -2.47 -0.92 -0.48; C 0.52 1.75 1.06; H 0.18 1.64 2.10; H 0.04 2.63 0.62; H 1.61 1.87 1.06; C 1.25 1.30 -2.38; H 0.16 1.15 -2.39; H 1.44 2.03 -3.18; H 1.59 1.74 -1.44; Cl 4.21 -0.01 -3.13; Si 2.15 -0.28 -2.86; Cl 1.24 -2.15 -2.62; Cl 1.67 -0.18 -4.94; Si 3.08 -0.83 -0.56; Cl 1.69 -1.62 1.02; Cl 4.32 -2.46 -0.63; Cl 4.08 0.61 0.53"}], "lowest_complexes_found": [{"what": "the products' complex", "enthalpy_over_the_free_reactants_at_298_K_kJ_mol": {"ωB97M-V": -114.8, "PW6B95-D3(BJ)": -111.6, "PBE0-D3(BJ)": -110.1, "r²SCAN-D4": -108.2, "range": "6.6 kJ/mol, 6% of their mean size", "signs": "agree"}, "entropy_at_298_K_J_mol_K": -171.9, "parting": ["In–C 4.08 Å, order 0.00", "Si–Si 4.48 Å, order 0.00"], "forming": ["In–Si 2.55 Å, order 0.87", "Si–C 1.83 Å, order 1.20"], "other_bonds_between_the_two": ["In–Cl 2.87 Å, order 0.21"], "charge_on_the_first_reactants_atoms_e": 0.04}, {"what": "an intermediate that of the reacting bonds has only the old Si–Si and the new Si–C", "enthalpy_over_the_free_reactants_at_298_K_kJ_mol": {"ωB97M-V": 35.9, "PW6B95-D3(BJ)": 27.6, "PBE0-D3(BJ)": 31.2, "r²SCAN-D4": 35.2, "range": "8.3 kJ/mol, 26% of their mean size", "signs": "agree"}, "entropy_at_298_K_J_mol_K": -191.5, "parting": ["In–C 2.86 Å, order 0.18", "Si–Si 2.42 Å, order 0.79"], "forming": ["In–Si 3.66 Å, order 0.00", "Si–C 1.90 Å, order 1.04"], "other_bonds_between_the_two": ["In–Cl 2.57 Å, order 0.47"], "charge_on_the_first_reactants_atoms_e": 0.37}]}], "rates": {"°C": [100, 200, 300, 400], "log10_rate_constant_cm3_per_molecule_and_s": {"ωB97M-V": [-29.1, -26.4, -24.5, -23.2], "PW6B95-D3(BJ)": [-27.9, -25.4, -23.8, -22.6], "PBE0-D3(BJ)": [-28.6, -26.0, -24.2, -23.0], "r²SCAN-D4": [-29.0, -26.3, -24.5, -23.2], "range": [1.2, 1.0, 0.7, 0.6]}, "ωB97M-V_log10_chance_per_collision": [-19.4, -16.7, -15.0, -13.7], "ωB97M-V_limited_at_300_°C_by": "a saddle", "ωB97M-V_tunnelling_factor_at_the_highest_saddle": [1.0, 1.0, 1.0, 1.0]}, "doubts": ["Some of these results are doubtful; see the notes after them."], "notes_on_the_results": {"doubts": ["DFT didn't confirm the potential's lowest saddle for a stage of the singlet path, so the one given is from its next, which was up to 39 kJ/mol higher."]}, "run_times": ["search over shapes, conformers and spins, with the learned potential OrbMol-v2, 4 runs (8 to 13 atoms): 11 to 23 s each on 4 vCPUs (AMD EPYC).", "ωB97X-D3(BJ) relaxations and vibrations, and single points in four functionals, in PySCF (13 atoms): 356 s on 4 vCPUs (AMD EPYC).", "ωB97X-D3(BJ) relaxations and vibrations, and single points in four functionals, in PySCF, 3 runs (8 to 13 atoms): 155 to 600 s each on 8 vCPUs (AMD EPYC).", "search for a reaction's path, with the learned potential OrbMol-v2, 2 runs (21 atoms): 574 to 626 s each on 16 vCPUs (AMD EPYC).", "ωB97X-D3(BJ) saddle search and vibrations, and single points in four functionals, in PySCF, 2 runs (21 atoms): 2,136 to 18,973 s each on 32 vCPUs (AMD EPYC, Intel Xeon).", "ωB97X-D3(BJ) relaxation of a complex, its vibrations, and single points in four functionals, in PySCF, 2 runs (21 atoms): 2,480 to 2,620 s each on 32 vCPUs (AMD EPYC).", "CCSD(T) in a triple-zeta basis, and MP2 in that and a quadruple-zeta one, in PySCF, 2 runs (8 to 13 atoms): 288 to 517 s each on 8 vCPUs (AMD EPYC).", "CCSD(T) in a triple-zeta basis, and MP2 in that and a quadruple-zeta one, in PySCF, 2 runs (8 to 13 atoms): 1,452 to 3,048 s each on 16 vCPUs (AMD EPYC)."]}